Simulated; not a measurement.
{"formula": "CsBeH3", "space_group": "C2/m", "property": "band gap", "method": {"name": "HSE06, without phonons or spin–orbit coupling, but for the values that name the coupling", "program": "dft", "known_error": "In our tests on crystals other than halides to which it gave 4 to 6 eV, HSE06 missed 14 measured band gaps by 0.4 eV on average, nearly always too narrow, and 28 edges of absorption by as much, either way."}, "notes": ["HSE06's band edges were sought on its k-mesh, at points where the ground state's bands lie at or near their edges, and where its own levels pointed to a narrower gap. So a place that symmetry doesn't fix is usually taken from those bands, and is only rough.", "Coordinates of k are in the reciprocal axes of the conventional cell."], "structure": {"cell": {"a": 9.689, "b": 7.237, "c": 4.843, "beta": 92.97}, "sites": [["Cs", "4i", 0.1864, 0, 0.3304], ["Be", "4g", 0, 0.3557, 0], ["H", "4i", 0.4156, 0, 0.8482], ["H", "8j", 0.082, 0.2476, 0.8266]], "relaxed_in": "r²SCAN", "starting_structure": "a guess, made by putting other elements into another crystal's structure, and relaxing or resizing it with learned potentials"}, "values": {"band_gap_eV": 5.2, "gap_type": "indirect", "valence_top_at": "near k = (0.74, 0, 0.11)", "conduction_bottom_at": "near k = (0.1, 0.36, 0.46)", "least_direct_gap_eV": 5.63, "least_direct_gap_at": "near k = (0.44, 0.34, 0.33)", "band_gap_with_spin_orbit_eV": 5.2}, "ground_state": {"method": "r²SCAN", "program": "dft", "energy_above_hull_meV_per_atom": 0, "band_gap_eV": 4.54, "magnetic_order": "none"}, "notes_on_the_results": {"notes": ["Spin–orbit coupling doesn't change the gap in r²SCAN on this structure, and so is taken not to change HSE06's."]}, "run_times": {"this_property": ["HSE06 single point with band energies (10 atoms, 36 k-points, bands at 9 k-points): 9 s on 16 vCPUs (AMD EPYC).", "r²SCAN+SOC single point with band energies (10 atoms, 60 k-points, with a search for the band edges over many further k-points): 5 s on 16 vCPUs (AMD EPYC).", "Together these used 3.7 vCPU-minutes.", "Of these, the runs added for a study of the band edges with spin–orbit coupling (methods run: r²SCAN+SOC) used 80 vCPU-seconds.", "A calculation may also rest on runs that weren't added for it."]}}